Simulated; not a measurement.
{"series": "On BaF₂(111), one Ba atom takes one NH₃ after another", "what_changes": "their number", "about": "These values are gathered from the members' own records, and the series may have further members that aren't given here. A pair of members is compared in the methods that have both. The methods disagree on it if two put it in opposite orders, each by more than any stated margin, and it's otherwise too close to tell if one is within that margin. Signs are counted likewise. A percentage is null where the mean size is within the margin. Agreement between methods doesn't show that they're right.", "quantities": [{"quantity": "the energy to take up the last ligand, in eV", "methods_and_checks": ["A model of a step in thermal atomic layer etching. Materials and reagents are varied systematically, so this pair needn't be a known or workable etch. Each value is the energy of its equation's right side less the left, so a large positive one is a very unfavourable step. What isn't in square brackets is a gas. Each gas is the one written molecule, though some would condense or form dimers, as those of Al and Ga do strongly. Plane-wave PAW DFT, with no zero-point terms. Learned potentials proposed the structures, r²SCAN+rVV10 converged them, and any other method is a single point on those. RPBE has no dispersion term, so can put a state that dispersion binds, as it does a large adsorbed molecule, far too high. This sort of step hasn't been checked against measurements on surfaces. With two or more ligands on the atom, one search alone can miss a far lower form. "], "members": [{"member": "1", "note": "[surface] + NH₃ → [Ba with 1 NH₃].", "r²SCAN+rVV10": -0.46, "HSE06-D3(BJ)": -0.49, "rev-vdW-DF2": -0.43, "RPBE": -0.22, "ωB97M-V": -0.46}, {"member": "2", "note": "[Ba with 1 NH₃] + NH₃ → [Ba with 2 NH₃].", "r²SCAN+rVV10": -0.42, "HSE06-D3(BJ)": -0.37, "rev-vdW-DF2": -0.32, "RPBE": 0.06, "ωB97M-V": -0.4}], "agreement": {"margin": 0.03, "all methods but RPBE": {"on_each_member's_sign": {"agree": 2, "disagree": 0}, "on_each_pair's_order": {"agree": 1, "disagree": 0}}, "all methods": {"on_each_member's_sign": {"agree": 1, "disagree": 1}, "on_each_pair's_order": {"agree": 1, "disagree": 0}}, "HSE06-D3(BJ) against r²SCAN+rVV10": {"on_each_member's_sign": {"agree": 2, "disagree": 0}, "on_each_pair's_order": {"agree": 1, "disagree": 0}, "mean_difference": 0.01, "mean_absolute_difference_as_percent_of_the_mean_size": 9.1, "mean_absolute_difference_in_changes_between_members_as_percent_of_their_mean_size": 200.0}, "rev-vdW-DF2 against r²SCAN+rVV10": {"on_each_member's_sign": {"agree": 2, "disagree": 0}, "on_each_pair's_order": {"agree": 1, "disagree": 0}, "mean_difference": 0.065, "mean_absolute_difference_as_percent_of_the_mean_size": 14.8, "mean_absolute_difference_in_changes_between_members_as_percent_of_their_mean_size": 175.0}, "ωB97M-V against r²SCAN+rVV10": {"on_each_member's_sign": {"agree": 2, "disagree": 0}, "on_each_pair's_order": {"agree": 1, "disagree": 0}, "mean_difference": 0.01, "mean_absolute_difference_as_percent_of_the_mean_size": 2.3, "mean_absolute_difference_in_changes_between_members_as_percent_of_their_mean_size": 50.0}, "RPBE against r²SCAN+rVV10": {"on_each_member's_sign": {"agree": 1, "disagree": 1}, "on_each_pair's_order": {"agree": 1, "disagree": 0}, "mean_difference": 0.36, "mean_absolute_difference_as_percent_of_the_mean_size": 81.8, "mean_absolute_difference_in_changes_between_members_as_percent_of_their_mean_size": 600.0}}}, {"quantity": "the energy for the atom to leave with its ligands, in eV", "methods_and_checks": ["A model of a step in thermal atomic layer etching. Materials and reagents are varied systematically, so this pair needn't be a known or workable etch. Each value is the energy of its equation's right side less the left, so a large positive one is a very unfavourable step. What isn't in square brackets is a gas. Each gas is the one written molecule, though some would condense or form dimers, as those of Al and Ga do strongly. Plane-wave PAW DFT, with no zero-point terms. Learned potentials proposed the structures, r²SCAN+rVV10 converged them, and any other method is a single point on those. RPBE has no dispersion term, so can put a state that dispersion binds, as it does a large adsorbed molecule, far too high. This sort of step hasn't been checked against measurements on surfaces. With two or more ligands on the atom, one search alone can miss a far lower form. "], "members": [{"member": "1", "note": "[Ba with 1 NH₃] → [vacancy] + BaF₂(NH₃).", "r²SCAN+rVV10": 5.75, "HSE06-D3(BJ)": 5.68, "rev-vdW-DF2": 5.27, "RPBE": 4.01, "ωB97M-V": 5.95}, {"member": "2", "note": "[Ba with 2 NH₃] → [vacancy] + BaF₂(NH₃)₂.", "r²SCAN+rVV10": 5.51, "HSE06-D3(BJ)": 5.4, "rev-vdW-DF2": 4.99, "RPBE": 3.51, "ωB97M-V": 5.68}], "agreement": {"margin": 0.03, "all methods but RPBE": {"on_each_member's_sign": {"agree": 2, "disagree": 0}, "on_each_pair's_order": {"agree": 1, "disagree": 0}}, "all methods": {"on_each_member's_sign": {"agree": 2, "disagree": 0}, "on_each_pair's_order": {"agree": 1, "disagree": 0}}, "HSE06-D3(BJ) against r²SCAN+rVV10": {"on_each_member's_sign": {"agree": 2, "disagree": 0}, "on_each_pair's_order": {"agree": 1, "disagree": 0}, "mean_difference": -0.09, "mean_absolute_difference_as_percent_of_the_mean_size": 1.6, "mean_absolute_difference_in_changes_between_members_as_percent_of_their_mean_size": 16.7}, "rev-vdW-DF2 against r²SCAN+rVV10": {"on_each_member's_sign": {"agree": 2, "disagree": 0}, "on_each_pair's_order": {"agree": 1, "disagree": 0}, "mean_difference": -0.5, "mean_absolute_difference_as_percent_of_the_mean_size": 8.9, "mean_absolute_difference_in_changes_between_members_as_percent_of_their_mean_size": 16.7}, "ωB97M-V against r²SCAN+rVV10": {"on_each_member's_sign": {"agree": 2, "disagree": 0}, "on_each_pair's_order": {"agree": 1, "disagree": 0}, "mean_difference": 0.185, "mean_absolute_difference_as_percent_of_the_mean_size": 3.3, "mean_absolute_difference_in_changes_between_members_as_percent_of_their_mean_size": 12.5}, "RPBE against r²SCAN+rVV10": {"on_each_member's_sign": {"agree": 2, "disagree": 0}, "on_each_pair's_order": {"agree": 1, "disagree": 0}, "mean_difference": -1.87, "mean_absolute_difference_as_percent_of_the_mean_size": 33.2, "mean_absolute_difference_in_changes_between_members_as_percent_of_their_mean_size": 108.3}}}, {"quantity": "the energy of the whole removal from this site, in eV", "methods_and_checks": ["A model of a step in thermal atomic layer etching. Materials and reagents are varied systematically, so this pair needn't be a known or workable etch. Each value is the energy of its equation's right side less the left, so a large positive one is a very unfavourable step. What isn't in square brackets is a gas. Each gas is the one written molecule, though some would condense or form dimers, as those of Al and Ga do strongly. Plane-wave PAW DFT, with no zero-point terms. Learned potentials proposed the structures, r²SCAN+rVV10 converged them, and any other method is a single point on those. RPBE has no dispersion term, so can put a state that dispersion binds, as it does a large adsorbed molecule, far too high. This sort of step hasn't been checked against measurements on surfaces. With two or more ligands on the atom, one search alone can miss a far lower form. "], "members": [{"member": "1", "note": "[surface] + NH₃ → [vacancy] + BaF₂(NH₃).", "r²SCAN+rVV10": 5.29, "HSE06-D3(BJ)": 5.19, "rev-vdW-DF2": 4.84, "RPBE": 3.8, "ωB97M-V": 5.49}, {"member": "2", "note": "[surface] + 2 NH₃ → [vacancy] + BaF₂(NH₃)₂.", "r²SCAN+rVV10": 4.63, "HSE06-D3(BJ)": 4.55, "rev-vdW-DF2": 4.24, "RPBE": 3.35, "ωB97M-V": 4.83}], "agreement": {"margin": 0.03, "all methods but RPBE": {"on_each_member's_sign": {"agree": 2, "disagree": 0}, "on_each_pair's_order": {"agree": 1, "disagree": 0}}, "all methods": {"on_each_member's_sign": {"agree": 2, "disagree": 0}, "on_each_pair's_order": {"agree": 1, "disagree": 0}}, "HSE06-D3(BJ) against r²SCAN+rVV10": {"on_each_member's_sign": {"agree": 2, "disagree": 0}, "on_each_pair's_order": {"agree": 1, "disagree": 0}, "mean_difference": -0.09, "mean_absolute_difference_as_percent_of_the_mean_size": 1.8, "mean_absolute_difference_in_changes_between_members_as_percent_of_their_mean_size": 3.0}, "rev-vdW-DF2 against r²SCAN+rVV10": {"on_each_member's_sign": {"agree": 2, "disagree": 0}, "on_each_pair's_order": {"agree": 1, "disagree": 0}, "mean_difference": -0.42, "mean_absolute_difference_as_percent_of_the_mean_size": 8.5, "mean_absolute_difference_in_changes_between_members_as_percent_of_their_mean_size": 9.1}, "ωB97M-V against r²SCAN+rVV10": {"on_each_member's_sign": {"agree": 2, "disagree": 0}, "on_each_pair's_order": {"agree": 1, "disagree": 0}, "mean_difference": 0.2, "mean_absolute_difference_as_percent_of_the_mean_size": 4.0, "mean_absolute_difference_in_changes_between_members_as_percent_of_their_mean_size": 0.0}, "RPBE against r²SCAN+rVV10": {"on_each_member's_sign": {"agree": 2, "disagree": 0}, "on_each_pair's_order": {"agree": 1, "disagree": 0}, "mean_difference": -1.39, "mean_absolute_difference_as_percent_of_the_mean_size": 27.9, "mean_absolute_difference_in_changes_between_members_as_percent_of_their_mean_size": 31.8}}}, {"quantity": "the energy of the whole removal from the bulk crystal, in eV", "methods_and_checks": ["A model of a step in thermal atomic layer etching. Materials and reagents are varied systematically, so this pair needn't be a known or workable etch. Each value is the energy of its equation's right side less the left, so a large positive one is a very unfavourable step. What isn't in square brackets is a gas. Each gas is the one written molecule, though some would condense or form dimers, as those of Al and Ga do strongly. Plane-wave PAW DFT, with no zero-point terms. Learned potentials proposed the structures, r²SCAN+rVV10 converged them, and any other method is a single point on those. RPBE has no dispersion term, so can put a state that dispersion binds, as it does a large adsorbed molecule, far too high. This sort of step hasn't been checked against measurements on surfaces. With two or more ligands on the atom, one search alone can miss a far lower form. "], "members": [{"member": "1", "note": "[Ba's share of the crystal] + NH₃ → BaF₂(NH₃).", "r²SCAN+rVV10": 3.34, "HSE06-D3(BJ)": 3.34, "rev-vdW-DF2": 3.03, "RPBE": 2.29, "ωB97M-V": 3.44}, {"member": "2", "note": "[Ba's share of the crystal] + 2 NH₃ → BaF₂(NH₃)₂.", "r²SCAN+rVV10": 2.68, "HSE06-D3(BJ)": 2.7, "rev-vdW-DF2": 2.42, "RPBE": 1.83, "ωB97M-V": 2.78}], "agreement": {"margin": 0.03, "all methods but RPBE": {"on_each_member's_sign": {"agree": 2, "disagree": 0}, "on_each_pair's_order": {"agree": 1, "disagree": 0}}, "all methods": {"on_each_member's_sign": {"agree": 2, "disagree": 0}, "on_each_pair's_order": {"agree": 1, "disagree": 0}}, "HSE06-D3(BJ) against r²SCAN+rVV10": {"on_each_member's_sign": {"agree": 2, "disagree": 0}, "on_each_pair's_order": {"agree": 1, "disagree": 0}, "mean_difference": 0.01, "mean_absolute_difference_as_percent_of_the_mean_size": 0.3, "mean_absolute_difference_in_changes_between_members_as_percent_of_their_mean_size": 3.0}, "rev-vdW-DF2 against r²SCAN+rVV10": {"on_each_member's_sign": {"agree": 2, "disagree": 0}, "on_each_pair's_order": {"agree": 1, "disagree": 0}, "mean_difference": -0.285, "mean_absolute_difference_as_percent_of_the_mean_size": 9.5, "mean_absolute_difference_in_changes_between_members_as_percent_of_their_mean_size": 7.6}, "ωB97M-V against r²SCAN+rVV10": {"on_each_member's_sign": {"agree": 2, "disagree": 0}, "on_each_pair's_order": {"agree": 1, "disagree": 0}, "mean_difference": 0.1, "mean_absolute_difference_as_percent_of_the_mean_size": 3.3, "mean_absolute_difference_in_changes_between_members_as_percent_of_their_mean_size": 0.0}, "RPBE against r²SCAN+rVV10": {"on_each_member's_sign": {"agree": 2, "disagree": 0}, "on_each_pair's_order": {"agree": 1, "disagree": 0}, "mean_difference": -0.95, "mean_absolute_difference_as_percent_of_the_mean_size": 31.6, "mean_absolute_difference_in_changes_between_members_as_percent_of_their_mean_size": 30.3}}}]}